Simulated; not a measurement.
{"formula": "Cu3Mn4S8", "space_group": "Cm", "property": "band gap", "method": {"name": "HSE06, without phonons or spin–orbit coupling", "program": "dft", "known_error": "In our tests HSE06 and r²SCAN disagreed on which magnets are half-metals, as on Co₂MnSi and Co₂FeSi, and we have no test of one spin's gap against measurement."}, "notes": ["HSE06 exaggerates a metal's splitting of the spins, and can make a half-metal of one that really has no such gap, or no moments.", "The calculation keeps the crystal's symmetry, so it could miss a gap that needs orbitals or charges to order, or atoms to pair.", "The remaining notes are on the crystal's structure and ground state.", "Without a U, r²SCAN can turn an insulating sulfide or selenide with moments into a metal, as r²SCAN did GaV₄S₈ in our tests, though most such metals had no gap in HSE06 either.", "r²SCAN can give a metal moments that are too large, or that the real one lacks, and can choose the wrong order."], "caution": "The crystal's structure or ground state is in some doubt; see the notes after the results.", "values": {"band_gap_eV": 0.0, "gap_of_one_spin_eV": 2.21}, "structure": {"cell": {"a": 13.148, "b": 6.791, "c": 6.96, "beta": 121.17}, "sites": [["Cu", "2a", 0, 0, 0], ["Cu", "4b", 0.2436, 0.261, 0.4892], ["Mn", "2a", 0.3365, 0, 0.0766], ["Mn", "2a", 0.8046, 0, 0.0466], ["Mn", "4b", 0.0668, 0.2521, 0.5749], ["S", "2a", 0.1091, 0, 0.3778], ["S", "2a", 0.1087, 0, 0.8399], ["S", "2a", 0.5907, 0, 0.8269], ["S", "2a", 0.5928, 0, 0.3586], ["S", "4b", 0.3494, 0.2553, 0.3236], ["S", "4b", 0.3562, 0.257, 0.8681]], "relaxed_in": "r²SCAN", "starting_structure": "a guess, made by putting other elements into another crystal's structure, and relaxing or resizing it with learned potentials"}, "ground_state": {"method": "r²SCAN", "program": "dft", "energy_above_hull_meV_per_atom": 42, "band_gap_eV": 0.0, "magnetic_order": "ferromagnetic", "kind_of_order_is_decided_in_this_method": false}, "notes_on_the_results": {"notes": ["It is a half-metal in HSE06: the minority spin has a gap of 2.21 eV, with the Fermi level about 0.2 eV above the gap's lower edge.", "In r²SCAN it is a half-metal too.", "The remaining notes are on the crystal's structure and ground state.", "The crystal's relaxation began in space group R3m with 15 atoms in the primitive cell, and didn't keep that symmetry.", "The magnetic order is undecided, since the lowest states are too close to rank with confidence."]}, "run_times": {"this_property": ["HSE06 single point with band energies, 2 runs (15 atoms, 60 k-points, bands at 11 k-points, spin-polarised): 92 s to 2.8 min each on 16 vCPUs.", "PBEsol+U single point, 2 runs (15 atoms, 16 k-points, spin-polarised): 15 to 16 s each on 4 vCPUs (Intel Xeon).", "PBEsol+U search for the lowest filling of the orbitals (15 atoms, 16 k-points, spin-polarised, light settings): 29 s on 4 vCPUs (Intel Xeon).", "Together these used 73 vCPU-minutes."]}}